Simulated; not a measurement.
{"series": "Adsorption of ethyl compounds, EtX, on amorphous HfO₂ with 6.7 F per nm², beyond DFT", "what_changes": "the head group X", "about": "These values are gathered from the members' own records, and the series may have further members that aren't given here. A pair of members is compared in the methods that have both. The methods disagree on it if two put it in opposite orders, each by more than any stated margin, and it's otherwise too close to tell if one is within that margin. Signs are counted likewise. A percentage is null where the mean size is within the margin. Agreement between methods doesn't show that they're right.", "quantities": [{"quantity": "adsorption energy, in eV", "methods_and_checks": ["Plane-wave PAW DFT, with one adsorbate in a periodic slab's cell. A learned potential proposed the poses, r²SCAN+rVV10 relaxed the best, and the other functionals took its lowest structure, which they relaxed again on metals and left as it was elsewhere, so another form may be lower in them. Each value is for the lowest structure found in which the adsorbate stays whole, counted from the clean slab and the free adsorbate, and is negative for binding. A member that reacted in every start, or in effect in its lowest structure, is missing. Reactions weren't searched for and no barrier was calculated, so a member with no remark on a lower product may be only metastable too. Members can also differ in their cell, as each one's coverage shows, and unlike surfaces in their slab's thickness and in how fully they're ended. The methods beyond DFT are single points on r²SCAN+rVV10's structures. The RPA takes the whole slab and PBEsol's orbitals, and rSE adds renormalised single excitations. A CCSD(T)-corrected value is RPA+rSE's on the slab, or failing that r²SCAN+rVV10's, plus CCSD(T)'s difference from it on a capped cluster."], "members": [{"member": "EtOH", "note": "0.8 per nm²; O bonded to the surface's Hf at 2.20 Å, hydrogen-bonded, with 1 Hf–F bond of the slab opened, reaching below the outermost atoms; counted from a metastable form of the clean slab; in r²SCAN+rVV10 its class is unchecked against measurements; in RPA+rSE its class is unchecked against measurements", "RPA+rSE": -1.54, "RPA": -1.47, "r²SCAN+rVV10": -1.61, "rev-vdW-DF2": -1.41, "RPBE-D3": -1.31, "HSE06-D3": -1.57, "ωB97M-V": -1.56}, {"member": "EtSH", "note": "0.8 per nm²; S bonded to the surface's Hf at 2.77 Å; counted from a metastable form of the clean slab; in r²SCAN+rVV10 its class is unchecked against measurements; in RPA+rSE its class is unchecked against measurements", "RPA+rSE": -1.13, "RPA": -1.04, "r²SCAN+rVV10": -1.18, "rev-vdW-DF2": -1.02, "RPBE-D3": -1.0, "HSE06-D3": -1.21, "ωB97M-V": -1.12}], "agreement": {"margin": 0.05, "all methods": {"on_each_member's_sign": {"agree": 2, "disagree": 0}, "on_each_pair's_order": {"agree": 1, "disagree": 0}}, "RPA against RPA+rSE": {"on_each_member's_sign": {"agree": 2, "disagree": 0}, "on_each_pair's_order": {"agree": 1, "disagree": 0}, "mean_difference": 0.08, "mean_absolute_difference_as_percent_of_the_mean_size": 6.0, "mean_absolute_difference_in_changes_between_members_as_percent_of_their_mean_size": 4.9}, "r²SCAN+rVV10 against RPA+rSE": {"on_each_member's_sign": {"agree": 2, "disagree": 0}, "on_each_pair's_order": {"agree": 1, "disagree": 0}, "mean_difference": -0.06, "mean_absolute_difference_as_percent_of_the_mean_size": 4.5, "mean_absolute_difference_in_changes_between_members_as_percent_of_their_mean_size": 4.9}, "rev-vdW-DF2 against RPA+rSE": {"on_each_member's_sign": {"agree": 2, "disagree": 0}, "on_each_pair's_order": {"agree": 1, "disagree": 0}, "mean_difference": 0.12, "mean_absolute_difference_as_percent_of_the_mean_size": 9.0, "mean_absolute_difference_in_changes_between_members_as_percent_of_their_mean_size": 4.9}, "RPBE-D3 against RPA+rSE": {"on_each_member's_sign": {"agree": 2, "disagree": 0}, "on_each_pair's_order": {"agree": 1, "disagree": 0}, "mean_difference": 0.18, "mean_absolute_difference_as_percent_of_the_mean_size": 13.5, "mean_absolute_difference_in_changes_between_members_as_percent_of_their_mean_size": 24.4}, "HSE06-D3 against RPA+rSE": {"on_each_member's_sign": {"agree": 2, "disagree": 0}, "on_each_pair's_order": {"agree": 1, "disagree": 0}, "mean_difference": -0.055, "mean_absolute_difference_as_percent_of_the_mean_size": 4.1, "mean_absolute_difference_in_changes_between_members_as_percent_of_their_mean_size": 12.2}, "ωB97M-V against RPA+rSE": {"on_each_member's_sign": {"agree": 2, "disagree": 0}, "on_each_pair's_order": {"agree": 1, "disagree": 0}, "mean_difference": -0.005, "mean_absolute_difference_as_percent_of_the_mean_size": 1.1, "mean_absolute_difference_in_changes_between_members_as_percent_of_their_mean_size": 7.3}}}]}